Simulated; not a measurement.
{"formula": "Na3Gd2(BO3)3", "space_group": "Amm2", "property": "magnetic ground state among collinear orders", "method": {"name": "r²SCAN", "program": "dft", "known_error": "On compounds whose moments are Gd's in our tests, it told rightly whether a magnet has a net moment or is an antiferromagnet in 74 of 88, and gave a net moment to 14 of the 68 antiferromagnets. Its competing phases and elements may have used any of our builds. Put on one zero, their energies agreed within 0.13 meV per atom in nine of ten, but about one magnetic run in fifty ended in another state."}, "notes": ["The moments are spins alone, and a site's is that within a sphere whose radius is about 0.4 of its atom's shortest bond.", "The gap in r²SCAN is typically 20 to 30% too narrow, by our tests."], "caution": "Some of these results are doubtful; see the notes after them.", "structure": {"cell": {"a": 5.076, "b": 11.06, "c": 6.892}, "sites": [["Na", "2a", 0, 0, 0], ["Na", "2a", 0, 0, 0.4402], ["Na", "2b", 0.5, 0, 0.689], ["Gd", "4e", 0.5, 0.2107, 0.3239], ["B", "2b", 0.5, 0, 0.1021], ["B", "4d", 0, 0.2213, 0.6473], ["O", "2b", 0.5, 0, 0.3035], ["O", "4d", 0, 0.1651, 0.2263], ["O", "4e", 0.5, 0.1077, 1.0055], ["O", "8f", 0.2365, 0.163, 0.6152]], "relaxed_in": "r²SCAN", "starting_structure": "a guess, made by putting other elements into another crystal's structure, and relaxing or resizing it with learned potentials"}, "values": {"magnetic_order": "antiferromagnetic", "kind_of_order_is_decided_in_this_method": true, "net_moment_μB_per_formula_unit": 0.0, "site_moments_μB": {"Gd": [6.88, -6.88]}, "list_of_orders": [{"order": "spins opposed in all of the Gd–Gd pairs at 3.55 Å, all at 4.66 Å and all at 5.08 Å", "energy_meV_per_magnetic_atom": -0.9}, {"order": "the ground state's order (spins opposed in all of the Gd–Gd pairs at 3.55 Å, all at 4.66 Å and none at 5.08 Å)", "energy_meV_per_magnetic_atom": -0.9}, {"order": "spins opposed in all of the Gd–Gd pairs at 3.55 Å, none at 4.66 Å and all at 5.08 Å", "energy_meV_per_magnetic_atom": -0.8}, {"order": "spins opposed in all of the Gd–Gd pairs at 3.55 Å, none at 4.66 Å and none at 5.08 Å", "energy_meV_per_magnetic_atom": -0.8}, {"order": "parallel spins", "energy_meV_per_magnetic_atom": 0}]}, "ground_state": {"method": "r²SCAN", "program": "dft", "energy_above_hull_meV_per_atom": 3}, "notes_on_the_results": {"notes": ["By their coarse meshes of k-points, the list's energies can be several meV off.", "The lowest orders that were compared lie within 1 meV per magnetic atom of each other, so in this method the crystal would order only below about 10 K, if at all, unless other pairs of spins couple more strongly.", "Spins are opposed in all of the Gd–Gd pairs at 3.55 Å and in all at 4.66 Å. The spins form alternating (011) layers, 2.5 to 3.4 Å apart. The pairs that O bridges at over 140° are Gd–O–Gd at 4.66 Å (173°), all opposed; and Gd–O–Gd at 5.08 Å (143°), all parallel.", "This is the lowest state found from ten collinear starts. The list's distances and energies, per Gd, are from rougher runs with fewer k-points, on the structure relaxed from parallel spins. With the full k-points, and relaxed only where that promised a gain, this state lies 0.9 meV per Gd below parallel spins. Relaxing this order promised next to no gain, so its structure is the one to which the parallel start relaxed. The order that is lowest in the list has no final run to set against this one, so the pattern of the opposed spins is in doubt. The list leaves out further states, from −0.5 up."]}}